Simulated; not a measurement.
{"formula": "KCmW2O8", "space_group": "C2/c", "property": "magnetic ground state among collinear orders", "method": {"name": "r²SCAN", "program": "dft", "known_error": "On compounds of Ce, Yb and the actinides in our tests, it told rightly whether a magnet has a net moment or is an antiferromagnet in 29 of 41, and gave moments to 30 of 43 that have no magnetic order."}, "notes": ["The moments are spins alone, and a site's is that within a sphere whose radius is about 0.4 of its atom's shortest bond.", "The values with spin–orbit coupling rest on a further run, with no atom moved and the spins started along c. All the others leave it out.", "Nearly all the compounds of Cm from which the hull is built are copies of like elements' compounds, so a missing competing phase is likelier than usual.", "In a wide-gap oxide of Ti, V, Nb, Ta, Mo or W, the gap in r²SCAN is typically 0 to 15% below the measured edge of absorption, by our tests.", "With spin–orbit coupling a gap in r²SCAN is usually too narrow, so it needn't be nearer the real one than the gap without."], "caution": "Some of these results are doubtful; see the notes after them.", "values": {"magnetic_order": "antiferromagnetic", "kind_of_order_is_decided_in_this_method": true, "net_moment_μB_per_formula_unit": 0.0, "site_moments_μB": {"Cm": [6.41, -6.41]}, "with_spin_orbit": {"sizes_of_spin_moments_μB": {"Cm": 6.23}}, "without_it_on_the_same_k_points": {"sizes_of_spin_moments_μB": {"Cm": 6.41}}, "list_of_orders": [{"order": "spins opposed in all of the Cm–Cm pairs at 4.12 Å and none at 6.12 Å", "energy_meV_per_magnetic_atom": -2.2}, {"order": "spins opposed in all of the Cm–Cm pairs at 4.12 Å and half at 6.12 Å", "energy_meV_per_magnetic_atom": -2.1}, {"order": "the ground state's order (spins opposed in all of the Cm–Cm pairs at 4.12 Å and all at 6.12 Å)", "energy_meV_per_magnetic_atom": -2.1}, {"order": "spins opposed in half of the Cm–Cm pairs at 4.12 Å and all at 6.12 Å", "energy_meV_per_magnetic_atom": -1.2}, {"order": "parallel spins", "energy_meV_per_magnetic_atom": 0}]}, "structure": {"cell": {"a": 10.81, "b": 10.561, "c": 7.638, "beta": 130.9}, "sites": [["K", "4e", 0, 0.2017, 0.25], ["Cm", "4e", 0, 0.7733, 0.25], ["W", "8f", 0.1941, 0.501, 0.736], ["O", "8f", 0.0243, 0.3937, 0.9751], ["O", "8f", 0.1296, 0.0787, 0.6867], ["O", "8f", 0.1894, 0.4272, 0.4423], ["O", "8f", 0.2301, 0.156, 0.1327]], "relaxed_in": "r²SCAN", "starting_structure": "a guess, made by putting other elements into another crystal's structure, with its cell estimated from like compounds, by learned potentials and a fit to DFT's volumes"}, "ground_state": {"method": "r²SCAN", "program": "dft", "energy_above_hull_meV_per_atom": 0}, "notes_on_the_results": {"notes": ["By their coarse meshes of k-points, the list's energies can be several meV off.", "Spins are opposed in all of the Cm–Cm pairs at 4.12 Å. The spins form alternating (110) layers, 2.9 to 3.5 Å apart.", "This is the lowest state found from nine collinear starts. The list's distances and energies, per Cm, are from rougher runs with fewer k-points, on the structure relaxed from parallel spins. With the full k-points, and relaxed only where that promised a gain, this state lies 2.1 meV per Cm below parallel spins. Relaxing this order promised next to no gain, so its structure is the one to which the parallel start relaxed. The order that is lowest in the list has no final run to set against this one, so the pattern of the opposed spins is in doubt. The list leaves out further states, from −1.2 up."]}}